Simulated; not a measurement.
{"formula": "Pt2AsTe", "space_group": "P-6m2", "property": "plasma frequency and Fermi velocity", "method": {"name": "r²SCAN", "program": "The DFT code and BoltzTraP2 26.3.1", "known_error": "In our tests on 28 metals, its plasma frequencies missed the measured ones by 13% in the median and were mostly too high, most of all in the magnets Fe and FeSn, at 1.7 and 2.6 times the measured."}, "notes": ["BoltzTraP2 interpolated the bands from 504 irreducible k-points. The sums over the Fermi surface are at 300 K, without spin–orbit coupling. The plasma frequency is Drude's, unscreened. All electrons are taken to have one mean free path λ, which isn't calculated. Correlations that make electrons heavier are left out."], "values": {"plasma_frequency_eV": 6.34, "rms_fermi_velocity_1e5_m_per_s": 7.05, "resistivity_times_mean_free_path_1e-16_ohm_m2": 9.45, "lowest_plasma_frequency_eV": 6.03, "highest_plasma_frequency_eV": 6.92, "resistivity_times_mean_free_path_along_best_axis_1e-16_ohm_m2": 8.0, "resistivity_times_mean_free_path_along_worst_axis_1e-16_ohm_m2": 10.4}, "structure": {"cell": {"a": 4.063, "c": 5.574}, "sites": [["Pt", "2g", 0, 0, 0.2401], ["As", "1c", "1/3", "2/3", 0], ["Te", "1f", "2/3", "1/3", 0.5]], "relaxed_in": "r²SCAN", "starting_structure": "a guess, made by putting other elements into a known structure and scaling its cell"}, "ground_state": {"method": "r²SCAN", "program": "dft", "energy_above_hull_meV_per_atom": 232, "magnetic_order": "none"}, "notes_on_the_results": {"notes": ["The plasma frequency is 6.03 eV in the ab plane and 6.92 along c, with a root mean square of 6.34. On their own k-mesh, these sums have 0.62 states per eV and atom at the Fermi level.", "The resistivity times λ is 10.4 × 10⁻¹⁶ Ω m² in the ab plane and 8.00 along c, with a harmonic mean of 9.45."]}, "run_times": {"this_property": ["r²SCAN single point with band energies, 5 runs (4 atoms, 700 k-points): from 12 s (bands at 95 k-points) to 24 s (bands at 320 k-points) on 4 vCPUs (AMD EPYC), summing to 94 s.", "BoltzTraP2, band interpolation and Boltzmann transport, 3 runs (4 atoms, 5 bands): from 8 s (95 irreducible k-points) to 11 s (504 irreducible k-points) on 4 vCPUs (AMD EPYC), summing to 29 s.", "Together these used 8.2 vCPU-minutes."]}}